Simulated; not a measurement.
{"property": "how strain changes a point defect's energies", "host": "bixbyite Y2O3", "formula": "Y2O3", "defect": "Si on a site of Y paired with Zr on a site of Y", "symbol": "Si_Y–Zr_Y", "method": "Plane-wave PAW DFT, in a supercell of 160 sites with one k-point away from Γ, Gaussian smearing of 0.01 eV and no symmetry, at 0 K and without vibrations, dispersion or spin–orbit coupling. Each charge starts from its own lowest site, structure and spin, which a search of many sites, rebonded shapes and random moves had found in r²SCAN and HSE06, without strain and with an older build. HSE06 relaxed the atoms to 0.005 eV/Å without strain, and to 0.01 at each strain of the series. DD-r²SCAN and r²SCAN each moved the atoms again, without strain. Each method has its own lattice and elastic constants, and its cutoff's middle is 510 eV in HSE06, 570 eV in DD-r²SCAN and 570 eV in r²SCAN. DD-r²SCAN is a dielectric-dependent global hybrid on r²SCAN, whose 26.7% of exact exchange is the inverse of r²SCAN's optical permittivity. Each relaxed cell was searched for lower electronic states, with an open shell's net spin held. A strained one starts from the unstrained structure and magnetic order, so another form may come lower under strain. Dipoles come from the stress less the perfect supercell's, averaged over the defect's own symmetry. Charged formation energies have Kumagai and Oba's correction, with r²SCAN's static permittivity and its slope in the strain. Their dipoles take the band edge's own slope, in place of the program's estimated offset.", "known_error": "Against measurements, and as a share of their mean size, HSE06 missed the volumes of 12 dopants in Si, Ge, GaAs and diamond by 20% on average, the pressure shifts of 16 levels in Si, Ge, GaAs and InP by 19%, and the traceless dipoles of 6 defects in Si and diamond by 26%, with every clear sign right. Most of those levels' shifts are largely the band's own. No other host was checked, and so no oxide or nitride.", "definitions": "Strain and stress are positive in tension. The conventional cell's a lies along x and its b in the plane of x and y, and tensors are listed as xx, yy, zz, yz, xz and xy. The elastic dipole is minus the formation energy's slope in the strain, with the atoms' chemical potentials fixed. The relaxation volume is that energy's slope in the pressure, where 1 Å³ is 6.24 meV/GPa. It's the crystal's change of volume at a fixed number of sites. An atom's listed neighbours are only its nearest, and may leave out bonds that are over about a tenth longer. A charged defect's values depend on where its electrons go, and have the Fermi level tied to the valence band's top unless they name the conduction band. Where a strain splits either edge, dipoles and slopes take its mean, while the series takes the highest valence state and the lowest conduction one. Under biaxial strain the crystal is a film on the named plane with a free face, and under uniaxial stress a bar along the named direction with free sides, both by linear elasticity. Slopes are for the printed orientation under each equivalent plane or direction. The series takes at each sign the one that lowers the energy most, as if the defect could turn. Each charge is oriented and turned by itself, so the difference of two charges' printed slopes needn't be a level's. The values hold only for the printed form and its copies under the host's symmetry. Any form on an unlike site or along an unlike bond wasn't strained, though it can lie close in energy and have slopes of the other sign.", "notes": ["At the charge +2: In the search this pair lay above its separated parts at every Fermi level, so it isn't bound, and would last only while they can't move.", "By the search it can also take the charge -2 and +3, at which it wasn't strained.", "All the methods share a supercell and k-point that needn't have the host's symmetry. Where an unpaired electron has nearly equal orbitals to choose from, that can pick one or turn the dipole."], "host_crystal": {"space_group": "Ia-3", "a_b_c_Å": {"HSE06": [10.587, 10.587, 10.587], "DD-r²SCAN": [10.566, 10.566, 10.566], "r²SCAN": [10.609, 10.609, 10.609]}, "volume_per_atom_Å3": {"HSE06": 14.83, "DD-r²SCAN": 14.75, "r²SCAN": 14.93}, "bulk_modulus_GPa": {"HSE06": 149, "DD-r²SCAN": 156, "r²SCAN": 149}, "elastic_constants_in_HSE06_GPa": {"C11": 226, "C12": 110, "C44": 76}, "band_gap_eV": {"HSE06": 5.69, "DD-r²SCAN": 6.87, "r²SCAN": 4.67}, "gap_under_pressure_meV_per_GPa": {"HSE06": 28.9, "DD-r²SCAN": 29.2, "r²SCAN": 27.2}, "dipole_to_add_per_unit_charge_for_the_conduction_band_in_HSE06_eV": [4.3, 4.3, 4.3, 0.0, 0.0, 0.0]}, "states": [{"charge": 2, "net_spin_μB": 0, "structure_in_HSE06": {"point_group_within_0.1_Å": "1", "in_words": "One Zr has 5 O at 1.99 to 2.21 Å and 1 O at 2.42 Å, and lies on a site of Y, which in the perfect crystal has 6 neighbours at a mean 2.28 Å. One Si has 4 O at 1.68 to 1.70 Å, and lies 0.34 Å from a site of Y, which in the perfect crystal has 6 neighbours at a mean 2.28 Å. The host's other largest moves are O by 0.75 Å, O by 0.73 Å, O by 0.48 Å and O by 0.44 Å.", "nearest_atoms_Å": ["Zr -0.03 -1.33 1.16", "Si 0.03 1.33 -1.16", "O 1.09 2.28 -2.07", "O -0.81 2.39 -0.16", "O -0.83 0.28 -2.15", "O 1.04 0.33 -0.24", "O -1.61 -0.22 0.67", "O -1.01 -2.31 2.67", "O 1.11 -0.32 2.60", "O 1.54 -2.53 0.39", "O -1.17 -2.74 -0.10", "O -1.77 2.90 -2.95"]}, "Bader_charges_and_volumes_in_HSE06": "Zr +2.67 e and 10.7 Å³; Si +3.26 e and 3.1 Å³; the perfect host's O -1.49 e and 16.2 Å³; the perfect host's Y +2.23 e and 12.8 Å³", "elastic_dipole_eV": {"HSE06": [-19.6, -15.9, -15.8, -2.4, 0.4, -1.3], "DD-r²SCAN": [-21.0, -17.4, -17.3, -2.7, 0.4, -1.2], "r²SCAN": [-19.7, -16.2, -16.2, -2.6, 0.3, -1.2]}, "relaxation_volume_Å3": {"HSE06": -18.4, "DD-r²SCAN": -19.1, "r²SCAN": -18.7}, "relaxation_volume_with_the_Fermi_level_at_the_conduction_band_Å3": {"HSE06": -9.1, "DD-r²SCAN": -9.7, "r²SCAN": -10.0}, "slopes_of_the_formation_energy": {"meV_per_%_of_biaxial_strain": {"(0 0 1)": {"HSE06": 200, "DD-r²SCAN": 211, "r²SCAN": 196}, "(0 1 0)": {"HSE06": 198, "DD-r²SCAN": 210, "r²SCAN": 197}, "(1 0 0)": {"HSE06": 126, "DD-r²SCAN": 138, "r²SCAN": 126}}, "meV_per_%_of_strain_under_uniaxial_stress": {"[1 1 0]": {"HSE06": 96, "DD-r²SCAN": 100, "r²SCAN": 93}, "[1 -1 0]": {"HSE06": 65, "DD-r²SCAN": 71, "r²SCAN": 65}, "[1 0 -1]": {"HSE06": 84, "DD-r²SCAN": 90, "r²SCAN": 83}, "[1 0 1]": {"HSE06": 75, "DD-r²SCAN": 80, "r²SCAN": 75}, "[0 1 -1]": {"HSE06": 21, "DD-r²SCAN": 24, "r²SCAN": 20}, "[0 1 1]": {"HSE06": 80, "DD-r²SCAN": 87, "r²SCAN": 82}}}}, {"charge": 0, "net_spin_μB": 0, "structure_in_HSE06": {"point_group_within_0.1_Å": "1", "in_words": "One Si lies between the sites, with 3 O at 1.70 to 1.71 Å. One Zr has 6 O at 2.03 to 2.24 Å, and lies on a site of Y, which in the perfect crystal has 6 neighbours at a mean 2.28 Å. A site of Y, which in the perfect crystal has 6 neighbours at a mean 2.28 Å, is empty, with 3 O at 1.76 to 1.97 Å and 3 O at 2.63 to 2.74 Å from its middle. The host's other largest moves are O by 0.51 Å, O by 0.42 Å, O by 0.41 Å and O by 0.41 Å.", "nearest_atoms_Å": ["Si 0.57 -1.34 -1.40", "Zr -0.49 1.99 1.84", "O 0.96 0.25 -1.85", "O -1.07 -1.54 -1.80", "O 1.18 -1.73 0.14", "O 1.21 1.17 1.07", "O -1.83 0.98 0.66", "O -1.13 0.51 3.22", "O -1.15 3.58 0.55", "O 1.08 3.17 2.90", "O -1.67 3.23 3.28", "O -1.60 -2.36 1.06"]}, "Bader_charges_and_volumes_in_HSE06": "Si +1.91 e and 10.3 Å³; Zr +2.68 e and 10.7 Å³", "elastic_dipole_eV": {"HSE06": [-11.8, -6.1, -7.2, 4.4, -6.3, -4.4], "DD-r²SCAN": [-12.8, -7.0, -8.2, 4.6, -6.6, -4.7], "r²SCAN": [-12.0, -6.5, -7.6, 4.3, -6.1, -4.4]}, "relaxation_volume_Å3": {"HSE06": -9.0, "DD-r²SCAN": -9.6, "r²SCAN": -9.3}, "slopes_of_the_formation_energy": {"meV_per_%_of_biaxial_strain": {"(0 0 1)": {"HSE06": 109, "DD-r²SCAN": 117, "r²SCAN": 108}, "(0 1 0)": {"HSE06": 131, "DD-r²SCAN": 140, "r²SCAN": 130}, "(1 0 0)": {"HSE06": 18, "DD-r²SCAN": 23, "r²SCAN": 20}}, "meV_per_%_of_strain_under_uniaxial_stress": {"[1 1 0]": {"HSE06": 96, "DD-r²SCAN": 103, "r²SCAN": 96}, "[1 -1 0]": {"HSE06": -9, "DD-r²SCAN": -8, "r²SCAN": -9}, "[1 0 -1]": {"HSE06": -23, "DD-r²SCAN": -22, "r²SCAN": -21}, "[1 0 1]": {"HSE06": 128, "DD-r²SCAN": 136, "r²SCAN": 126}, "[0 1 -1]": {"HSE06": 60, "DD-r²SCAN": 64, "r²SCAN": 59}, "[0 1 1]": {"HSE06": -46, "DD-r²SCAN": -45, "r²SCAN": -43}}}}, {"charge": -1, "net_spin_μB": 1, "structure_in_HSE06": {"point_group_within_0.04_Å": "1", "in_words": "One Zr has 6 O at 1.95 to 2.25 Å, and lies on a site of Y, which in the perfect crystal has 6 neighbours at a mean 2.28 Å. One Si lies between the sites, with 2 O at 1.71 to 1.72 Å. A site of Y, which in the perfect crystal has 6 neighbours at a mean 2.28 Å, is empty, with 2 O at 2.09 to 2.18 Å, 3 O at 2.61 to 2.64 Å and 1 O at 2.94 Å from its middle. The host's other largest moves are O by 0.74 Å, O by 0.37 Å, O by 0.35 Å and O by 0.32 Å. The largest moments, in μB, are 0.48 on Si.", "nearest_atoms_Å": ["Zr -1.87 -1.65 0.18", "Si 1.39 0.64 -0.34", "O 2.13 2.13 -0.71", "O 2.05 0.03 1.13", "O -0.76 -1.19 -1.36", "O -1.08 -0.48 1.67", "O -3.21 -0.24 -0.72", "O -0.52 -3.10 1.11", "O -3.30 -2.67 1.50", "O -2.90 -3.04 -1.25", "O -0.53 2.86 1.70", "O -0.95 2.44 -1.54"]}, "Bader_charges_and_volumes_in_HSE06": "Zr +2.67 e and 10.4 Å³; Si +1.11 e and 19.0 Å³", "elastic_dipole_eV": {"HSE06": [4.0, -0.6, -3.8, 5.3, -3.0, 1.3], "DD-r²SCAN": [3.7, -1.0, -4.3, 5.7, -3.0, 1.4], "r²SCAN": [3.6, -0.8, -4.0, 5.3, -3.0, 1.4]}, "relaxation_volume_Å3": {"HSE06": -0.1, "DD-r²SCAN": -0.6, "r²SCAN": -0.5}, "relaxation_volume_with_the_Fermi_level_at_the_conduction_band_Å3": {"HSE06": -4.8, "DD-r²SCAN": -5.2, "r²SCAN": -4.8}, "slopes_of_the_formation_energy": {"meV_per_%_of_biaxial_strain": {"(0 0 1)": {"HSE06": -71, "DD-r²SCAN": -70, "r²SCAN": -68}, "(0 1 0)": {"HSE06": -8, "DD-r²SCAN": -3, "r²SCAN": -4}, "(1 0 0)": {"HSE06": 83, "DD-r²SCAN": 90, "r²SCAN": 85}}, "meV_per_%_of_strain_under_uniaxial_stress": {"[1 1 0]": {"HSE06": -44, "DD-r²SCAN": -45, "r²SCAN": -45}, "[1 -1 0]": {"HSE06": -14, "DD-r²SCAN": -11, "r²SCAN": -10}, "[1 0 -1]": {"HSE06": -39, "DD-r²SCAN": -37, "r²SCAN": -37}, "[1 0 1]": {"HSE06": 33, "DD-r²SCAN": 35, "r²SCAN": 34}, "[0 1 -1]": {"HSE06": 97, "DD-r²SCAN": 104, "r²SCAN": 98}, "[0 1 1]": {"HSE06": -30, "DD-r²SCAN": -31, "r²SCAN": -30}}}}], "levels": [{"transition": "(+2/0)", "notes": ["These charges' lowest forms are different centres, on unlike sites, along unlike axes or with their parts exchanged. So this level and its shifts hold only if the defect can move from one to the other."], "above_the_valence_band_eV": {"HSE06": 4.36, "DD-r²SCAN": 5.17, "r²SCAN": 3.6}, "growth_of_its_distance_from_the_valence_band_meV_per_GPa": {"HSE06": 29, "DD-r²SCAN": 30, "r²SCAN": 29}, "growth_of_its_distance_from_the_conduction_band_meV_per_GPa": {"HSE06": 0, "DD-r²SCAN": -1, "r²SCAN": -2}}, {"transition": "(0/-1)", "notes": ["These charges' lowest forms are different centres, on unlike sites, along unlike axes or with their parts exchanged. So this level and its shifts hold only if the defect can move from one to the other."], "above_the_valence_band_eV": {"HSE06": 5.12, "DD-r²SCAN": 5.86, "r²SCAN": 4.28}, "growth_of_its_distance_from_the_valence_band_meV_per_GPa": {"HSE06": 56, "DD-r²SCAN": 56, "r²SCAN": 55}, "growth_of_its_distance_from_the_conduction_band_meV_per_GPa": {"HSE06": -27, "DD-r²SCAN": -27, "r²SCAN": -28}}], "agreement_of_the_methods": "Each of the defect's volumes and slopes has 3 methods. Of the 33 that aren't close to zero, they agree on every sign, and their range is a median 7% of the largest size. They agree on the order of the charges' volumes.", "series_in_HSE06": {"hydrostatic_pressure": {"volume_change_%": [-1.5, 0.0, 1.5], "pressure_GPa": [2.31, 0.0, -2.16], "band_gap_eV": [5.75, 5.685, 5.621], "charge_+2": {"change_in_formation_energy_meV": [-262, 0, 242], "the_same_at_the_conduction_band_meV": [-132, 0, 114], "mean_distance_from_Zr_to_its_5_nearest_O_Å": [2.087, 2.094, 2.101], "mean_distance_from_Si_to_its_4_nearest_O_Å": [1.682, 1.685, 1.687]}, "charge_0": {"change_in_formation_energy_meV": [-132, 0, 120], "mean_distance_from_Si_to_its_3_nearest_O_Å": [1.697, 1.701, 1.705], "mean_distance_from_Zr_to_its_6_nearest_O_Å": [2.131, 2.139, 2.147]}, "charge_-1": {"change_in_formation_energy_meV": [-8, 0, -2], "mean_distance_from_Zr_to_its_3_nearest_O_Å": [2.04, 2.047, 2.053], "mean_distance_from_Si_to_its_2_nearest_O_Å": [1.712, 1.715, 1.717]}, "(+2/0)_between_different_centres_above_the_valence_band_eV": [4.425, 4.36, 4.299], "(0/-1)_between_different_centres_above_the_valence_band_eV": [5.24, 5.116, 4.995]}, "biaxial_strain_on_(0 0 1)_unless_another_is_named": {"strain_%": [-2.0, -1.0, 0.0, 1.0, 2.0], "stress_GPa": [-4.82, -2.34, 0.0, 2.22, 4.31], "volume_change_per_unit_strain": 1.02, "band_gap_eV": [5.732, 5.714, 5.685, 5.617, 5.537], "rise_of_the_valence_top_beyond_its_mean_slope_meV": [33, 13, 0, 23, 56], "charge_+2": {"plane": ["(0 0 1)", "(0 0 1)", null, "(1 0 0)", "(1 0 0)"], "change_in_formation_energy_meV": [-378, -182, 0, 155, 308], "the_same_at_the_conduction_band_meV": [-284, -124, 0, 18, 12], "mean_distance_from_Zr_to_its_5_nearest_O_Å": [2.083, 2.089, 2.094, 2.096, 2.098], "mean_distance_from_Si_to_its_4_nearest_O_Å": [1.68, 1.682, 1.685, 1.685, 1.685]}, "charge_0": {"plane": ["(0 1 0)", "(0 1 0)", null, "(1 0 0)", "(1 0 0)"], "change_in_formation_energy_meV": [-281, -135, 0, 15, 26], "mean_distance_from_Si_to_its_3_nearest_O_Å": [1.695, 1.698, 1.701, 1.703, 1.705], "mean_distance_from_Zr_to_its_6_nearest_O_Å": [2.125, 2.132, 2.139, 2.142, 2.145]}, "charge_-1": {"plane": ["(1 0 0)", "(1 0 0)", null, "(0 0 1)", "(0 0 1)"], "change_in_formation_energy_meV": [-213, -100, 0, -98, -217], "mean_distance_from_Zr_to_its_3_nearest_O_Å": [2.038, 2.042, 2.047, 2.049, 2.051], "mean_distance_from_Si_to_its_2_nearest_O_Å": [1.704, 1.709, 1.715, 1.715, 1.714]}, "(+2/0)_between_different_centres_above_the_valence_band_eV": [4.409, 4.384, 4.36, 4.291, 4.219], "(0/-1)_between_different_centres_above_the_valence_band_eV": [5.184, 5.152, 5.116, 5.003, 4.874]}, "uniaxial_stress_along_[1 1 0]_unless_another_is_named": {"strain_%": [-1.0, 0.0, 1.0], "stress_GPa": [-1.86, 0.0, 1.8], "volume_change_per_unit_strain": 0.41, "band_gap_eV": [5.696, 5.685, 5.658], "rise_of_the_valence_top_beyond_its_mean_slope_meV": [5, 0, 8], "charge_+2": {"direction": ["[1 1 0]", null, "[0 1 -1]"], "change_in_formation_energy_meV": [-90, 0, 30], "the_same_at_the_conduction_band_meV": [-68, 0, -25], "mean_distance_from_Zr_to_its_5_nearest_O_Å": [2.092, 2.094, 2.092], "mean_distance_from_Si_to_its_4_nearest_O_Å": [1.684, 1.685, 1.685]}, "charge_0": {"direction": ["[1 0 1]", null, "[0 1 1]"], "change_in_formation_energy_meV": [-131, 0, -48], "mean_distance_from_Si_to_its_3_nearest_O_Å": [1.698, 1.701, 1.701], "mean_distance_from_Zr_to_its_6_nearest_O_Å": [2.136, 2.139, 2.14]}, "charge_-1": {"direction": ["[0 1 -1]", null, "[1 1 0]"], "change_in_formation_energy_meV": [-104, 0, -54], "mean_distance_from_Zr_to_its_3_nearest_O_Å": [2.045, 2.047, 2.047], "mean_distance_from_Si_to_its_2_nearest_O_Å": [1.71, 1.715, 1.716]}, "(+2/0)_between_different_centres_above_the_valence_band_eV": [4.34, 4.36, 4.321], "(0/-1)_between_different_centres_above_the_valence_band_eV": [5.143, 5.116, 5.111]}}, "run_times": ["HSE06 relaxation and search for lower states of the perfect supercell, in the DFT code (160 atoms): 39 s on one H200.", "HSE06 relaxation and search for lower states, in the DFT code, 3 runs (160 atoms): 40 to 41 s each on one H100.", "HSE06 relaxations and searches for lower states under strain of the perfect supercell, in the DFT code, 6 runs (160 atoms): 62 to 134 s each on one H200.", "HSE06 relaxations and searches for lower states under strain of the perfect supercell, in the DFT code, 2 runs (160 atoms): 76 to 123 s each on one H100.", "HSE06 relaxations and searches for lower states under strain, in the DFT code, 3 runs (160 atoms): 255 to 379 s each on one H100.", "DD-r²SCAN relaxation and search for lower states of the perfect supercell, in the DFT code (160 atoms): 51 s on one H200.", "DD-r²SCAN relaxation and search for lower states, in the DFT code, 3 runs (160 atoms): 58 to 88 s each on one H100.", "r²SCAN relaxation and search for lower states of the perfect supercell, in the DFT code (160 atoms): 117 s on 16 vCPUs (AMD EPYC).", "r²SCAN relaxation and search for lower states, in the DFT code, 3 runs (160 atoms): 269 to 538 s each on 16 vCPUs (Intel Xeon 6975P-C)."]}